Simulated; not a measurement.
{"formula": "ZrMn4Pt15", "space_group": "P4/mmm", "property": "Bader charges", "method": {"name": "r²SCAN, with Bader's analysis of the density", "program": "our DFT code", "known_error": "In our tests on over 100 crystals, our DFT code's and VASP's mean charges of an element differed by 0.01 e in the median, and by about 0.3 e at most, in perchlorates, where our DFT code's match a calculation with all the electrons."}, "notes": ["Sites are numbered by element in the order of the structure's list, and are given only where an element's atoms differ by 0.05 e or more.", "A Bader charge is not an oxidation state: in a salt it's usually smaller, and in an alloy it also counts how the atoms share the space.", "Our own script averages the atoms' charges, and gives any maximum of the density on a bond between two like atoms of a non-metal or metalloid to those atoms.", "Electrons between the atoms, as in an electride, count as an atom's unless the density has a maximum there.", "The values leave out spin–orbit coupling.", "The remaining notes are on the crystal's structure and ground state.", "r²SCAN can give a metal moments that are too large, or that the real one lacks, and can choose the wrong order."], "values": {"mean_charges_e": {"Zr": 1.95, "Mn": 1.12, "Pt": -0.43}, "charges_of_unlike_sites_e": {"Pt1": -0.64, "Pt2": -0.38, "Pt3": -0.39, "Pt4": -0.36, "Pt5": -0.5, "Pt6": -0.39}, "mean_basin_volumes_Å3": {"Zr": 11.2, "Mn": 9.7, "Pt": 17.0}}, "structure": {"cell": {"a": 3.936, "c": 19.647}, "sites": [["Zr", "1a", 0, 0, 0], ["Mn", "2g", 0, 0, 0.205], ["Mn", "2g", 0, 0, 0.4012], ["Pt", "1c", 0.5, 0.5, 0], ["Pt", "2e", 0, 0.5, 0.5], ["Pt", "2h", 0.5, 0.5, 0.203], ["Pt", "2h", 0.5, 0.5, 0.4012], ["Pt", "4i", 0, 0.5, 0.1034], ["Pt", "4i", 0, 0.5, 0.3025]], "relaxed_in": "r²SCAN", "starting_structure": "a guess, made by putting other elements into a known structure and scaling its cell"}, "ground_state": {"method": "r²SCAN", "program": "our DFT code", "energy_above_hull_meV_per_atom": 4, "magnetic_order": "ferromagnetic"}, "run_times": {"this_property": ["Our DFT code, r²SCAN single point with Bader charges (20 atoms, 784 k-points, spin-polarised): 3.3 min on 16 vCPUs (Intel Xeon)."]}}